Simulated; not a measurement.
{"series": "Adsorption of compounds of Al on hydroxylated monoclinic HfO₂(-111), with 2.3 terminal OH, 2.3 bridging OH and 2.3 H₂O per nm²", "what_changes": "the ligands", "about": "These values are gathered from the members' own records, and the series may have further members that aren't given here. A pair of members is compared in the methods that have both. The methods disagree on it if two put it in opposite orders, each by more than any stated margin, and it's otherwise too close to tell if one is within that margin. Signs are counted likewise. A percentage is null where the mean size is within the margin. Agreement between methods doesn't show that they're right.", "quantities": [{"quantity": "adsorption energy, in eV", "methods_and_checks": ["Plane-wave PAW DFT, with one adsorbate in a periodic slab's cell. A learned potential proposed the poses, r²SCAN+rVV10 relaxed the best, and the other functionals took its lowest structure, which they relaxed again on metals and left as it was elsewhere, so another form may be lower in them. Each value is for the lowest structure found in which the adsorbate stays whole, counted from the clean slab and the free adsorbate, and is negative for binding. A member that reacted in every start, or in effect in its lowest structure, is missing. Reactions weren't searched for and no barrier was calculated, so a member with no remark on a lower product may be only metastable too. Members can also differ in their cell, as each one's coverage shows, and unlike surfaces in their slab's thickness and in how fully they're ended."], "members": [{"member": "AlCl3", "note": "0.8 per nm²; Cl bonded to the surface's Hf at 2.69 Å, hydrogen-bonded, with 1 Hf–O bond of the slab opened, in effect a displacement, in which a water molecule of the slab has moved to another metal atom; counted from the monomer, though its vapour can be largely dimers; its class is unchecked against measurements; its own record has a doubt", "r²SCAN+rVV10": -3.46, "rev-vdW-DF2": -2.94, "RPBE-D3": -2.59, "HSE06-D3": -3.66, "ωB97M-V": -3.45}, {"member": "AlMe2Cl", "note": "0.8 per nm²; Al bonded to the surface's O at 1.84 Å, with 1 O–H bond of the slab opened; counted from the monomer, though its vapour can be largely dimers; its class is unchecked against measurements", "r²SCAN+rVV10": -2.26, "rev-vdW-DF2": -1.91, "RPBE-D3": -1.79, "HSE06-D3": -2.33, "ωB97M-V": -2.27}, {"member": "AlMe3", "note": "0.8 per nm²; Al bonded to the surface's O at 1.89 Å, with 1 O–H bond of the slab opened; counted from the monomer, though its vapour can be largely dimers; its class is unchecked against measurements", "r²SCAN+rVV10": -1.65, "rev-vdW-DF2": -1.32, "RPBE-D3": -1.28, "HSE06-D3": -1.68, "ωB97M-V": -1.63}, {"member": "AlMe2(OiPr)", "note": "0.8 per nm²; O bonded to the surface's Hf at 2.20 Å; counted from the monomer, though its vapour can be largely dimers; its class is unchecked against measurements", "r²SCAN+rVV10": -2.34, "rev-vdW-DF2": -1.88, "RPBE-D3": -1.8, "HSE06-D3": -2.4, "ωB97M-V": -2.39}, {"member": "AlEt3", "note": "0.8 per nm²; Al bonded to the surface's O at 1.89 Å, with 1 O–H bond of the slab opened; counted from the monomer, though its vapour can be largely dimers; its class is unchecked against measurements", "r²SCAN+rVV10": -1.91, "rev-vdW-DF2": -1.52, "RPBE-D3": -1.54, "HSE06-D3": -1.96, "ωB97M-V": -1.89}], "agreement": {"margin": 0.05, "all methods": {"on_each_member's_sign": {"agree": 5, "disagree": 0}, "on_each_pair's_order": {"agree": 9, "disagree": 0, "too_close_to_tell": 1}}, "rev-vdW-DF2 against r²SCAN+rVV10": {"on_each_member's_sign": {"agree": 5, "disagree": 0}, "on_each_pair's_order": {"agree": 9, "disagree": 0, "too_close_to_tell": 1}, "mean_difference": 0.41, "mean_absolute_difference_as_percent_of_the_mean_size": 17.6, "mean_absolute_difference_in_changes_between_members_as_percent_of_their_mean_size": 12.1}, "RPBE-D3 against r²SCAN+rVV10": {"on_each_member's_sign": {"agree": 5, "disagree": 0}, "on_each_pair's_order": {"agree": 9, "disagree": 0, "too_close_to_tell": 1}, "mean_difference": 0.524, "mean_absolute_difference_as_percent_of_the_mean_size": 22.5, "mean_absolute_difference_in_changes_between_members_as_percent_of_their_mean_size": 28.9}, "HSE06-D3 against r²SCAN+rVV10": {"on_each_member's_sign": {"agree": 5, "disagree": 0}, "on_each_pair's_order": {"agree": 10, "disagree": 0}, "mean_difference": -0.082, "mean_absolute_difference_as_percent_of_the_mean_size": 3.5, "mean_absolute_difference_in_changes_between_members_as_percent_of_their_mean_size": 8.9}, "ωB97M-V against r²SCAN+rVV10": {"on_each_member's_sign": {"agree": 5, "disagree": 0}, "on_each_pair's_order": {"agree": 10, "disagree": 0}, "mean_difference": -0.002, "mean_absolute_difference_as_percent_of_the_mean_size": 0.9, "mean_absolute_difference_in_changes_between_members_as_percent_of_their_mean_size": 4.2}}}]}